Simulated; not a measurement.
{"material": "Cmc2₁ Bi₂GeO₅(100) on Cmcm Ta₃N₅(110)", "family": "junctions of semiconductors and insulators", "design": {"substrate": "Ta3N5", "film": "Bi2GeO5", "fit": 1}, "method": "One abrupt interface between two stoichiometric slabs in vacuum, at 0 K, with the film strained to the substrate. Indices are on the axes of each space group's standard setting. Each crystal was relaxed beforehand in r²SCAN+rVV10 in VASP. The learned potential PET-MAD ranked its faces and endings, and with D3 chose the arrangement, and but for magnetic metals and some other magnets set the film's thinning and inner displacements and each slab's far face, which DFT holds as they are. r²SCAN+rVV10 in our DFT code (PAW, 480 eV, dipole correction) relaxed up to 6 Å on each side of the interface, and the same atoms of each slab alone, for up to three pairs of endings. The values are those of the pair with the highest work of separation less the cost of its two cuts, which is the potential's less what the bare slabs gain in DFT. Band edges are those of the unstrained bulk crystals in HSE06, plus any spin–orbit shift, lined up by the atoms' potentials in each slab's middle, and followed to the interface along any field there. The spin–orbit shifts of Bi₂GeO₅ are HSE06's own, on that build. They're how far the whole zone's edges move, against the mean potential, when the coupling is turned on. The spin–orbit shifts of Ta₃N₅ are from r²SCAN in VASP.", "check_against_measurements": {"summary": "The valence offsets were compared with published measurements on 103 pairs, whatever face was measured, and the conduction offsets on 40, many of them derived from measured gaps. They were 0.91 and 0.93 eV off (root mean square). Half of the valence offsets were within 0.38 eV, but 19 missed by over 1 eV, and the worst by 3.9 eV. Sorted afterwards, those with a face that is said to be made neutral by a partly filled plane, or with a warning of a field, did no better than predicting no change, and those with a gap of over 6 eV were about 1.2 eV off. The work and the dipole are unchecked. About a fifth of the library was added after this comparison: most of its magnets, ordered alloys and semimetals, every crystal of over 24 atoms, and those with Pr, Nd or a noble gas.", "properties": {"valence offset": {"bar": "missed, with a mean error in a change of 0.92 eV, against a bar of 0.35 and 1.76 for predicting no change", "least_change_taken_as_resolved": "0.95 eV"}, "conduction offset": {"bar": "missed, with a mean error in a change of 0.70 eV, against a bar of 0.35 and 1.42 for predicting no change", "least_change_taken_as_resolved": "0.95 eV"}}}, "known_limit": "Our DFT code often warns that a k-mesh, which is shifted off Γ, lacks the crystal's symmetry. For 107 bulk crystals with that warning, the HSE06 gaps were within 0.1 eV of VASP's. Its effect on the slabs is untested.", "warnings": ["Nothing tests how far the two crystals would react in time, or whether this interface could be grown. Other faces, endings or oxygen contents can give very different values."], "caution": "Some of these results are doubtful; see the notes after them.", "substrate": {"formula": "Ta3N5", "space_group": "Cmcm", "lattice_lengths_A": [3.874, 10.24, 10.272], "face": "(110)", "cells_in_the_ending": 1, "outer_planes_before_relaxing": "N₃, Ta₃ at 0.6 Å, N₂ at 0.9 Å, N₂ at 1.3 Å", "on_the_relaxed_bare_face": "each element's outermost atom lies at a depth of 0.0 Å for N and 0.5 Å for Ta", "hse06_gap_eV": 2.23, "r2scan_rvv10_gap_without_spin_orbit_coupling_eV": 1.58, "spin_orbit_coupling_included": true, "bare_ionisation_energy_eV": 6.24, "bare_electron_affinity_eV": 4.01}, "film": {"formula": "Bi2GeO5", "space_group": "Cmc2_1", "lattice_lengths_A": [15.671, 5.484, 5.356], "face": "(100)", "cells_in_the_ending": 1, "outer_planes_before_relaxing": "O₂, Bi₂ at 1.3 Å, O₂ at 2.4 Å (the cut goes through a plane of O₄, and leaves it partly filled, with O₂)", "on_the_relaxed_bare_face": "each element's outermost atom lies at a depth of 0.0 Å for O, 0.5 Å for Bi and 3.7 Å for Ge", "note": "The lattice lengths are the unstrained crystal's, and the bare levels the strained film's.", "hse06_gap_eV": 3.43, "r2scan_rvv10_gap_without_spin_orbit_coupling_eV": 2.92, "spin_orbit_coupling_included": true, "bare_ionisation_energy_eV": 6.07, "bare_electron_affinity_eV": 2.64}, "fit": "2 cells of Bi₂GeO₅(100) on 1 of Ta₃N₅(110), with [010] along [1-10], in 56.2 Å² and 208 atoms; the film is strained by −0.2% and −4.1% in the plane and +1.7% along its normal", "values": {"valence_offset_eV": -1.63, "conduction_offset_eV": -0.42, "work_of_separation_J_per_m2": 1.78, "shortest_distance_across_A": 2.03, "interface_dipole_eV": -1.8, "alignment": "staggered (type II), with the lower conduction edge in Bi₂GeO₅ and the higher valence edge in Ta₃N₅"}, "standard_errors": {}, "definitions": {"valence_offset_eV": "The film's valence edge less the substrate's.", "conduction_offset_eV": "The film's conduction edge less the substrate's.", "work_of_separation_J_per_m2": "The energy to part the interface into two relaxed slabs, with the film still strained.", "shortest_distance_across_A": "The shortest distance between an atom of the substrate and one of the film.", "interface_dipole_eV": "How far joining raises the film's levels against the substrate's, from where a common vacuum level puts them."}, "search": ["the learned potential PET-MAD, with D3's dispersion, relaxed 32 placings, and has a work of separation of 1.78 J/m² for this one", "Ta₃N₅ ends, before relaxing and in one cell of its face, in N₃, Ta₃ at 0.6 Å, N₂ at 0.9 Å, N₂ at 1.3 Å", "Bi₂GeO₅ ends, before relaxing and in one cell of its face, in O₂, Bi₂ at 1.3 Å, O₂ at 2.4 Å (the cut goes through a plane of O₄, and leaves it partly filled, with O₂)"], "other_endings": [], "bonding": "shortest distance across 2.03 Å (O–Ta, the film's atom first); contacts within 1.17 times their covalent radii and 0.7 Å of both atoms' shortest: O–Ta 5.3 per nm² at 2.03–2.13 Å, Bi–N 1.8 per nm² at 2.23 Å", "structure": {"cell_A": [[5.474, 0.0, 0.0], [0.0, 10.272, 0.0], [0.0, 0.0, 64.0]], "symbols": "N N N Ta Ta Ta N N N N Ta Ta Ta N N N N N N Ta Ta Ta N N N N Ta Ta Ta N N N N N N Ta Ta Ta N N N N Ta Ta Ta N N N N N N Ta Ta Ta N N N N Ta Ta Ta N N N N N N Ta Ta Ta N N N N Ta Ta Ta N N N N N N Ta Ta Ta N N N N Ta Ta Ta N N N N N N Ta Ta Ta N N N N Ta Ta Ta N N N O O Bi Bi O O Ge Ge O O O O Bi Bi O O O O Bi Bi O O Ge Ge O O O O Bi Bi O O O O Bi Bi O O Ge Ge O O O O Bi Bi O O O O Bi Bi O O Ge Ge O O O O Bi Bi O O O O Bi Bi O O Ge Ge O O O O Bi Bi O O O O Bi Bi O O Ge Ge O O O O Bi Bi O O", "substrate_atoms": 112, "positions_from_the_learned_potential_A": [[0.02, 9.51, 7.76], [0.02, 5.9, 7.76], [0.72, 2.57, 8.06], [0.86, 7.7, 8.29], [1.36, 4.5, 8.48], [1.37, 0.64, 8.48], [2.43, 9.01, 8.6], [2.42, 6.4, 8.6], [3.3, 1.21, 8.96], [3.3, 3.93, 8.96], [4.07, 5.76, 9.24], [4.07, 9.65, 9.24], [4.64, 2.57, 9.51], [5.16, 7.7, 9.78], [0.37, 0.75, 10.05], [0.37, 4.38, 10.05], [3.91, 9.51, 11.35], [3.91, 5.9, 11.35], [4.57, 2.57, 11.61], [4.96, 7.7, 11.81], [0.09, 4.53, 12.04], [0.09, 0.61, 12.04], [0.92, 9.05, 12.39], [0.92, 6.36, 12.39], [1.83, 1.22, 12.66], [1.83, 3.91, 12.66], [2.66, 5.75, 12.97], [2.66, 9.66, 12.97], [3.27, 2.57, 13.2], [3.65, 7.7, 13.35], [4.33, 0.76, 13.61], [4.33, 4.38, 13.61], [2.53, 9.52, 14.99], [2.53, 5.89, 14.99], [3.21, 2.57, 15.25], [3.6, 7.7, 15.4], [4.2, 4.52, 15.63], [4.2, 0.62, 15.63], [5.03, 9.05, 15.94], [5.03, 6.36, 15.94], [0.46, 1.22, 16.28], [0.46, 3.91, 16.28], [1.29, 5.75, 16.6], [1.29, 9.66, 16.6], [1.89, 2.57, 16.83], [2.28, 7.7, 16.97], [2.96, 0.76, 17.23], [2.96, 4.38, 17.23], [1.16, 9.52, 18.62], [1.16, 5.89, 18.62], [1.84, 2.57, 18.88], [2.23, 7.7, 19.02], [2.83, 4.52, 19.25], [2.83, 0.62, 19.25], [3.66, 9.05, 19.56], [3.66, 6.36, 19.56], [4.56, 1.22, 19.91], [4.56, 3.91, 19.91], [5.39, 5.75, 20.22], [5.39, 9.66, 20.22], [0.52, 2.57, 20.45], [0.91, 7.7, 20.59], [1.59, 0.76, 20.85], [1.59, 4.38, 20.85], [5.26, 9.52, 22.24], [5.26, 5.89, 22.24], [0.47, 2.57, 22.5], [0.86, 7.7, 22.65], [1.46, 4.52, 22.87], [1.46, 0.62, 22.87], [2.29, 9.05, 23.19], [2.29, 6.36, 23.19], [3.19, 1.22, 23.53], [3.19, 3.91, 23.53], [4.02, 5.75, 23.84], [4.02, 9.66, 23.84], [4.63, 2.57, 24.07], [5.01, 7.7, 24.22], [0.22, 0.76, 24.48], [0.22, 4.38, 24.48], [3.89, 9.52, 25.86], [3.89, 5.89, 25.86], [4.58, 2.57, 26.12], [4.96, 7.7, 26.27], [0.09, 4.52, 26.5], [0.09, 0.62, 26.5], [0.92, 9.05, 26.8], [0.92, 6.36, 26.8], [1.81, 1.22, 27.15], [1.81, 3.92, 27.12], [2.66, 5.77, 27.45], [2.66, 9.63, 27.47], [3.24, 2.56, 27.66], [3.65, 7.69, 27.86], [4.29, 0.74, 28.07], [4.3, 4.41, 28.07], [2.49, 9.48, 29.49], [2.49, 5.89, 29.48], [3.19, 2.58, 29.67], [3.52, 7.71, 30.0], [4.12, 4.4, 30.08], [4.17, 0.58, 30.13], [5.02, 9.01, 30.45], [4.81, 6.29, 30.91], [0.44, 1.19, 30.69], [0.44, 3.91, 30.5], [1.34, 5.6, 31.06], [1.32, 9.63, 31.12], [1.86, 2.46, 31.27], [2.13, 7.67, 31.49], [2.92, 0.82, 31.63], [2.8, 4.3, 31.71], [0.18, 7.89, 56.24], [1.61, 0.19, 56.24], [5.31, 5.99, 55.44], [1.96, 8.56, 55.43], [0.46, 9.39, 53.89], [1.32, 6.83, 53.88], [2.56, 6.21, 52.84], [4.7, 8.77, 52.85], [3.19, 9.71, 53.19], [4.07, 7.14, 53.18], [2.12, 6.3, 51.16], [5.14, 8.88, 51.17], [2.17, 8.7, 50.17], [5.14, 6.13, 50.18], [0.94, 10.05, 48.88], [0.87, 7.49, 48.88], [3.61, 7.49, 48.84], [3.68, 10.05, 48.84], [2.4, 6.12, 47.54], [4.9, 8.7, 47.56], [2.68, 9.05, 46.42], [4.6, 6.46, 46.42], [5.34, 6.19, 44.88], [1.94, 8.76, 44.88], [0.36, 9.61, 44.88], [1.44, 7.04, 44.88], [4.6, 6.46, 43.33], [2.68, 9.05, 43.34], [4.91, 8.7, 42.2], [2.4, 6.13, 42.21], [3.68, 10.05, 40.91], [3.6, 7.49, 40.91], [0.87, 7.49, 40.87], [0.94, 10.05, 40.88], [5.14, 6.12, 39.58], [2.17, 8.7, 39.59], [5.09, 8.94, 38.54], [2.04, 6.42, 38.61], [2.64, 6.15, 37.01], [4.61, 8.75, 36.88], [3.09, 9.6, 36.47], [4.13, 7.05, 36.67], [1.48, 6.21, 35.74], [0.39, 9.35, 35.81], [1.36, 8.07, 34.24], [4.19, 6.12, 33.06], [1.04, 9.94, 33.11], [4.83, 7.94, 33.76], [0.18, 2.76, 56.24], [1.61, 5.32, 56.24], [5.31, 0.85, 55.44], [1.96, 3.42, 55.43], [0.46, 4.26, 53.89], [1.32, 1.69, 53.88], [2.56, 1.07, 52.84], [4.7, 3.64, 52.85], [3.19, 4.57, 53.19], [4.07, 2.0, 53.18], [2.12, 1.17, 51.16], [5.14, 3.74, 51.17], [2.17, 3.56, 50.17], [5.14, 0.99, 50.18], [0.94, 4.92, 48.88], [0.87, 2.35, 48.88], [3.61, 2.35, 48.84], [3.68, 4.92, 48.84], [2.4, 0.99, 47.54], [4.9, 3.56, 47.56], [2.68, 3.92, 46.42], [4.6, 1.32, 46.42], [5.34, 1.05, 44.88], [1.94, 3.62, 44.88], [0.36, 4.47, 44.88], [1.44, 1.91, 44.88], [4.6, 1.32, 43.33], [2.68, 3.91, 43.34], [4.91, 3.56, 42.2], [2.4, 0.99, 42.21], [3.68, 4.92, 40.91], [3.6, 2.35, 40.91], [0.87, 2.35, 40.87], [0.94, 4.92, 40.88], [5.14, 0.99, 39.58], [2.17, 3.56, 39.59], [0.02, 3.86, 38.31], [1.93, 1.14, 38.44], [2.56, 0.98, 36.84], [4.63, 3.55, 36.86], [3.09, 4.42, 36.95], [4.15, 1.83, 36.81], [1.65, 1.66, 35.52], [5.21, 3.83, 35.23], [1.71, 4.11, 34.48], [5.45, 1.05, 34.28], [0.85, 5.59, 33.12], [0.99, 2.58, 33.1]], "relaxed_positions_A": [[0.02, 9.51, 7.76], [0.02, 5.9, 7.76], [0.72, 2.57, 8.06], [0.86, 7.7, 8.29], [1.36, 4.5, 8.48], [1.37, 0.64, 8.48], [2.43, 9.01, 8.6], [2.42, 6.4, 8.6], [3.3, 1.21, 8.96], [3.3, 3.93, 8.96], [4.07, 5.76, 9.24], [4.07, 9.65, 9.24], [4.64, 2.57, 9.51], [5.16, 7.7, 9.78], [0.37, 0.75, 10.05], [0.37, 4.38, 10.05], [3.91, 9.51, 11.35], [3.91, 5.9, 11.35], [4.57, 2.57, 11.61], [4.96, 7.7, 11.81], [0.09, 4.53, 12.04], [0.09, 0.61, 12.04], [0.92, 9.05, 12.39], [0.92, 6.36, 12.39], [1.83, 1.22, 12.66], [1.83, 3.91, 12.66], [2.66, 5.75, 12.97], [2.66, 9.66, 12.97], [3.27, 2.57, 13.2], [3.65, 7.7, 13.35], [4.33, 0.76, 13.61], [4.33, 4.38, 13.61], [2.53, 9.52, 14.99], [2.53, 5.89, 14.99], [3.21, 2.57, 15.25], [3.6, 7.7, 15.4], [4.2, 4.52, 15.63], [4.2, 0.62, 15.63], [5.03, 9.05, 15.94], [5.03, 6.36, 15.94], [0.46, 1.22, 16.28], [0.46, 3.91, 16.28], [1.29, 5.75, 16.6], [1.29, 9.66, 16.6], [1.89, 2.57, 16.83], [2.28, 7.7, 16.97], [2.96, 0.76, 17.23], [2.96, 4.38, 17.23], [1.16, 9.52, 18.62], [1.16, 5.89, 18.62], [1.84, 2.57, 18.88], [2.23, 7.7, 19.02], [2.83, 4.52, 19.25], [2.83, 0.62, 19.25], [3.66, 9.05, 19.56], [3.66, 6.36, 19.56], [4.56, 1.22, 19.91], [4.56, 3.91, 19.91], [5.39, 5.75, 20.22], [5.39, 9.66, 20.22], [0.52, 2.57, 20.45], [0.91, 7.7, 20.59], [1.59, 0.76, 20.85], [1.59, 4.38, 20.85], [5.26, 9.52, 22.24], [5.26, 5.89, 22.24], [0.47, 2.57, 22.5], [0.86, 7.7, 22.65], [1.46, 4.52, 22.87], [1.46, 0.62, 22.87], [2.29, 9.05, 23.19], [2.29, 6.36, 23.19], [3.19, 1.22, 23.53], [3.19, 3.91, 23.53], [4.02, 5.75, 23.84], [4.02, 9.66, 23.84], [4.63, 2.57, 24.07], [5.01, 7.7, 24.22], [0.22, 0.76, 24.48], [0.22, 4.38, 24.48], [3.89, 9.52, 25.86], [3.89, 5.89, 25.86], [4.58, 2.57, 26.12], [4.96, 7.7, 26.27], [0.09, 4.52, 26.5], [0.09, 0.62, 26.5], [0.92, 9.05, 26.8], [0.92, 6.36, 26.81], [1.82, 1.21, 27.16], [1.82, 3.92, 27.13], [2.66, 5.76, 27.45], [2.66, 9.64, 27.47], [3.24, 2.55, 27.66], [3.66, 7.69, 27.87], [4.3, 0.73, 28.08], [4.3, 4.42, 28.08], [2.51, 9.48, 29.5], [2.5, 5.89, 29.49], [3.21, 2.58, 29.68], [3.54, 7.72, 29.97], [4.13, 4.41, 30.08], [4.2, 0.57, 30.13], [5.04, 9.0, 30.47], [4.84, 6.29, 30.9], [0.47, 1.18, 30.69], [0.46, 3.9, 30.49], [1.34, 5.58, 31.06], [1.35, 9.61, 31.13], [1.9, 2.44, 31.26], [2.19, 7.67, 31.52], [2.97, 0.82, 31.66], [2.8, 4.3, 31.74], [0.18, 7.9, 56.22], [1.61, 0.2, 56.22], [5.31, 6.0, 55.42], [1.96, 8.57, 55.41], [0.46, 9.4, 53.86], [1.32, 6.83, 53.85], [2.56, 6.21, 52.82], [4.7, 8.78, 52.82], [3.19, 9.72, 53.16], [4.07, 7.14, 53.16], [2.12, 6.31, 51.14], [5.14, 8.89, 51.14], [2.17, 8.71, 50.14], [5.14, 6.13, 50.15], [0.94, 10.06, 48.85], [0.87, 7.5, 48.86], [3.61, 7.5, 48.82], [3.68, 10.06, 48.82], [2.4, 6.13, 47.52], [4.91, 8.71, 47.53], [2.68, 9.06, 46.39], [4.6, 6.46, 46.4], [5.34, 6.2, 44.85], [1.94, 8.77, 44.85], [0.36, 9.62, 44.85], [1.44, 7.05, 44.85], [4.6, 6.46, 43.31], [2.68, 9.06, 43.31], [4.91, 8.71, 42.17], [2.4, 6.13, 42.18], [3.68, 10.06, 40.89], [3.6, 7.5, 40.89], [0.87, 7.5, 40.85], [0.94, 10.06, 40.85], [5.14, 6.13, 39.55], [2.17, 8.71, 39.56], [5.1, 8.92, 38.54], [2.05, 6.41, 38.62], [2.63, 6.15, 37.01], [4.62, 8.76, 36.88], [3.09, 9.6, 36.51], [4.12, 7.05, 36.68], [1.45, 6.23, 35.76], [0.41, 9.37, 35.84], [1.38, 8.07, 34.26], [4.17, 6.2, 33.03], [1.08, 9.94, 33.12], [4.84, 7.99, 33.78], [0.18, 2.77, 56.22], [1.61, 5.33, 56.22], [5.31, 0.86, 55.42], [1.96, 3.43, 55.41], [0.46, 4.27, 53.86], [1.32, 1.7, 53.85], [2.56, 1.08, 52.82], [4.7, 3.65, 52.82], [3.19, 4.58, 53.16], [4.07, 2.01, 53.16], [2.12, 1.18, 51.14], [5.14, 3.75, 51.14], [2.17, 3.57, 50.14], [5.14, 1.0, 50.15], [0.94, 4.93, 48.85], [0.87, 2.36, 48.86], [3.61, 2.36, 48.82], [3.68, 4.93, 48.82], [2.4, 1.0, 47.52], [4.91, 3.57, 47.53], [2.68, 3.92, 46.39], [4.6, 1.33, 46.4], [5.34, 1.06, 44.85], [1.94, 3.63, 44.85], [0.36, 4.48, 44.85], [1.44, 1.92, 44.85], [4.6, 1.33, 43.31], [2.68, 3.92, 43.31], [4.91, 3.57, 42.17], [2.4, 1.0, 42.18], [3.68, 4.93, 40.89], [3.6, 2.36, 40.89], [0.87, 2.36, 40.85], [0.94, 4.93, 40.85], [5.14, 1.0, 39.55], [2.17, 3.57, 39.56], [0.01, 3.85, 38.33], [1.94, 1.14, 38.46], [2.56, 0.99, 36.84], [4.64, 3.55, 36.85], [3.09, 4.42, 36.95], [4.15, 1.83, 36.82], [1.64, 1.66, 35.53], [5.2, 3.83, 35.22], [1.7, 4.12, 34.44], [5.45, 1.04, 34.27], [0.83, 5.62, 33.12], [1.0, 2.57, 33.09]], "largest_force_eV_per_A": 0.114}, "notes_on_the_results": {"warnings": ["Bi₂GeO₅'s bare levels, and so the dipole, are those of its partly filled plane, and may be far from a real surface's. So may the line-up, where the crystals hardly bond.", "The joined cell has rearranged, moving an atom of O in Bi₂GeO₅ by 1.8 Å, and another search could end elsewhere.", "The crystals have begun to react or mix, and the values include that. These atoms have lost at least half of their shortest bonds to their own crystal, and are bonded to the other: 1 Bi of Bi₂GeO₅ (from O to N).", "Alone, the slab of Bi₂GeO₅ has rearranged, moving an atom of Bi by 1.8 Å. Its bare levels are that slab's, and the work is measured against it.", "In the joined cell, through much of the slab of Bi₂GeO₅, some distances between neighbours have changed by about 0.4 Å beyond any strain, so it may no longer have the structure that is named.", "The comparison with measurements had no search of the whole zone, and took every spin–orbit shift from r²SCAN, so it doesn't test how the edges of Bi₂GeO₅ are found here."]}, "run_times": ["structure search with the learned potential PET-MAD and D3 (208 atoms): 736 s on 16 vCPUs (AMD EPYC).", "r²SCAN+rVV10 potentials and edges of a bulk crystal in our DFT code, 2 runs (16 atoms): 6 to 19 s each on 16 vCPUs (AMD EPYC).", "HSE06 band edges of a bulk crystal in our DFT code, 2 runs (16 atoms): 13 to 34 s each on 16 vCPUs (AMD EPYC, Intel Xeon).", "r²SCAN+rVV10 relaxation of a slab in our DFT code, 3 runs (96 to 208 atoms): 108 to 918 s each on 16 vCPUs (AMD EPYC).", "r²SCAN+rVV10 single point of a slab in our DFT code, 3 runs (96 to 208 atoms): 34 to 378 s each on 16 vCPUs (AMD EPYC, Intel Xeon).", "HSE06 band edges of Ta₃N₅, at listed points and over the zone, in our DFT code (16 atoms): 20 s on 16 vCPUs (AMD EPYC).", "HSE06 band edges of Bi₂GeO₅, at listed points and over the zone, in our DFT code (16 atoms): 24 s on 16 vCPUs (Intel Xeon).", "HSE06 band edges of Bi₂GeO₅ over the zone, without and with spin–orbit coupling, each started from r²SCAN, in our DFT code (16 atoms): 368 s on 16 vCPUs (Intel Xeon)."]}